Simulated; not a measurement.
{"subject": "Diffusion of S in place of Si, with one Si vacancy, along the coincidence interface of tetragonal MoSi2(110) with Ta-terminated WC-type TaN(0001)", "series": ["Vacancies, alone or with a guest, diffusing along the coincidence interface of tetragonal MoSi2(110) with Ta-terminated WC-type TaN(0001), in which the moving element changes", "Diffusion of S in place of Si, with one Si vacancy, along interfaces of MoSi2 (C11b), in which the liner or cap changes"], "method": "Plane-wave PAW r²SCAN, at a cutoff of 510 eV, with no spin–orbit coupling, zero-point energy, tunnelling or entropy. The periodic cell has 135 sites and one defect, 9.0 Å from its images. Its size is fixed, as are the atoms at its second interface, 13.6 Å away through the MoSi2 and 11.1 Å on the other side. The perfect crystal's cell has 81 sites, and meshes that are about as dense. The perfect crystal's lowest form was also relaxed in r²SCAN in a cell of 432 sites. That changes its lowest energy by -0.21 eV in r²SCAN, -0.15 eV in PBEsol and -0.17 eV in RPBE, and the segregation energies count from there. The perfect crystal's barriers are still the smaller cell's. A learned potential proposed the defect's forms and the hops between them, some of several atoms at once, from 4.5 Å into the MoSi2, where heights are negative, to 1.0 Å beyond the interface. The guest wasn't tried on the sites of the TaN or inside that, where it may lie lower. An optimiser of ours then relaxed on r²SCAN's forces the forms that might be lowest, and the forms and saddles of the lowest routes, aiming at 0.03 eV/Å, on 6 k-points and with a Gaussian smearing of 0.25 eV. Those runs had no spin. For some lesser hop it found only a path that stays under the route's top, and no saddle. Hops in which atoms pass from site to site in a ring round the cell, or that take an antisite about half its width from the rest of the defect, were left out. Each relaxed hop was traced from end to end, in steps that move no atom by more than about 1 Å, so a short one may have no points but its ends and its top. No frequencies were calculated. Each energy is a single point on 34 k-points, with a search for lower electronic states, extrapolated from a smearing of 0.15 eV. There the program solves a few k-points and interpolates to the rest, and the search's trials take a coarser mesh. The other methods are such single points on r²SCAN's deciding structures, on 34 k-points, scaled to their own volume of MoSi2: PBEsol (480 eV, lengths × 0.9978) and RPBE (480 eV, lengths × 1.0101). Lengths, charges and moments are r²SCAN's. A route is a chain of hops that carries S on without end, at least partly along the named direction, and its migration barrier is its highest point over that defect's lowest form. A guest and its vacancy or extra atom travel together, within about half the cell's width, so routes on which they part are left out. Of the host's atoms only Si was sent from site to site, so forms and routes with antisites weren't sought, though any that turned up count. They could raise or lower the barrier. Each migration barrier counts from the lowest state in its own cell, so where the interface binds the mover it can have a higher one than the crystal and still carry more.", "known_errors": "In random cases without a gap, a second search, twice as hard and on another potential, changed the easiest direction's value by 0.03 eV on average (2% of the mean value), and by over 0.1 eV in 4 of 32, and the other direction's by 0.02 eV on average (1% of the mean value), and by over 0.1 eV in 3 of 32. In tests, mostly of metals' grain boundaries, a new search in a cell of about twice the area changed the easiest direction's value by 0.15 eV on average (8% of the mean value), and by over 0.1 eV in 7 of 12, and the other direction's by 0.13 eV on average (6% of the mean value), and by over 0.1 eV in 3 of 11. One ordered boundary or interface at 0 K isn't a real one, which is more disordered and has many routes. In MoSi2 and WSi2 a defect's energy can converge slowly with the cell's size. So a weak binding's sign may differ at a lower coverage. ", "lab_check": "This sort missed its lab check, of activation energies along wires' interfaces. Differences between liners or caps were off by 0.39 eV, or 128% of their measured size. Real liners and caps are often amorphous, and ours are crystals.", "clean_interface": {"method": "r²SCAN", "surface_cells_of_wire_and_partner": [4, 9], "angle_between_their_shortest_lattice_vectors_deg": 0.1, "wire_strain_percent": 0, "partner_principal_strains_percent": [2.8, 2.5], "wire_thickness_A": 13.6, "partner_thickness_A": 11.0, "wire_atoms_in_a_full_layer": 12, "wire_atoms_added_at_the_interface": 0, "wires_outer_layers": [{"atoms": 12, "spacing_from_the_partners_first_layer_A": 2.36}], "pairs_across_the_interface": {"Mo-N": {"shortest_A": 3.85}, "Mo-Ta": {"shortest_A": 2.56, "within_3.89_A": {"pairs_per_nm2": 24.0, "mean_A": 3.26}}, "Si-N": {"shortest_A": 3.72}, "Si-Ta": {"shortest_A": 2.53, "within_3.37_A": {"pairs_per_nm2": 25.4, "mean_A": 2.82}}}, "work_of_separation_J_m2": 4.58, "work_of_parting_one_layer_within_the_wire_J_m2": 3.77, "found_by": "learned potentials' searches over translations and the number of the wire's formula units, with the lowest forms relaxed in r²SCAN. The orientation and termination were chosen, and the interface was kept sharp."}, "doubts": ["Some of these results are doubtful; see the notes after them."], "in_the_perfect_crystal": [{"defect": "S in place of Si, with one Si vacancy", "searched": {"PET-MAD": {"starts": 42, "forms": 12, "paths": 19}, "r²SCAN": {"forms": 3, "paths": 2, "further_tops_looked_at": 1}}, "forms": [{"form": "A", "S": {"neighbours_A": {"Mo": [2.46, 2.46, 2.47, 2.47]}, "next_atom_beyond_those_A": 2.86, "Voronoi_volume_A3": 15.5, "from_the_nearest_Si_site_A": 0.34, "Bader_charge_e": -0.9}, "emptiest_Si_site_before_it_was_emptied": {"neighbours_A": {"Si": [2.58, 2.63, 2.63, 2.63, 2.63, 3.2, 3.2, 3.2, 3.2], "Mo": [2.6, 2.6, 2.6, 2.6, 2.62]}, "next_atom_beyond_those_A": 4.11, "Voronoi_volume_A3": 13.4}, "nearest_atom_to_that_site_now_A": 2.23, "S_to_that_A": 2.23, "over_the_lowest_form_eV": {"r²SCAN": 0.0}}, {"form": "B", "S": {"neighbours_A": {"Mo": [2.45, 2.56, 2.56, 2.63, 2.71], "Si": [2.66, 2.67, 2.67, 2.82, 3.07, 3.07]}, "next_atom_beyond_those_A": 3.33, "Voronoi_volume_A3": 15.0, "from_the_nearest_Si_site_A": 0.15, "Bader_charge_e": -0.87}, "emptiest_Si_site_before_it_was_emptied": {"neighbours_A": {"Si": [2.58, 2.63, 2.63, 2.63, 2.63, 3.2, 3.2, 3.2, 3.2], "Mo": [2.6, 2.6, 2.6, 2.6, 2.62]}, "next_atom_beyond_those_A": 4.11, "Voronoi_volume_A3": 13.4}, "nearest_atom_to_that_site_now_A": 2.43, "S_to_that_A": 2.5, "over_the_lowest_form_eV": {"r²SCAN": 0.4}}, {"form": "C", "S": {"neighbours_A": {"Mo": [2.51, 2.51, 2.55, 2.55, 2.68], "Si": [2.6, 2.69, 2.69, 2.76, 2.76]}, "next_atom_beyond_those_A": 3.22, "Voronoi_volume_A3": 13.7, "from_the_nearest_Si_site_A": 0.09, "Bader_charge_e": -0.92}, "emptiest_Si_site_before_it_was_emptied": {"neighbours_A": {"Si": [2.58, 2.63, 2.63, 2.63, 2.63, 3.2, 3.2, 3.2, 3.2], "Mo": [2.6, 2.6, 2.6, 2.6, 2.62]}, "next_atom_beyond_those_A": 4.11, "Voronoi_volume_A3": 13.4}, "nearest_atom_to_that_site_now_A": 2.45, "S_to_that_A": 3.15, "over_the_lowest_form_eV": {"r²SCAN": 0.49}}], "main_hops": [{"hop": 1, "between_forms": ["B", "B"], "atoms_that_move_A": [["S", 2.37]], "S_at_the_top": {"neighbours_A": {"Mo": [2.32, 2.37, 2.62], "Si": [2.38, 2.49]}, "next_atom_beyond_those_A": 2.94, "Voronoi_volume_A3": 16.4, "Bader_charge_e": -0.92}, "top_over_its_two_ends_eV": {"r²SCAN": [0.71, 0.71]}, "top_over_the_lowest_form_eV": {"r²SCAN": 1.1}}, {"hop": 2, "between_forms": ["B", "C"], "atoms_that_move_A": [["Si", 2.46]], "Si_at_the_top": {"neighbours_A": {"Si": [2.36, 2.39], "Mo": [2.38, 2.39]}, "next_atom_beyond_those_A": 2.88, "Voronoi_volume_A3": 16.5, "Bader_charge_e": 0.03}, "top_over_its_two_ends_eV": {"r²SCAN": [0.75, 0.66]}, "top_over_the_lowest_form_eV": {"r²SCAN": 1.15}}], "lowest_route_in_any_direction": {"hops_in_a_repeat": 10, "repeat_A": 4.53, "highest_hop": 2, "migration_barrier_eV": {"r²SCAN": 1.15, "PBEsol": 1.12, "RPBE": 1.05}}}], "at_the_interface": [{"defect": "S in place of Si, with one Si vacancy", "searched": {"PET-MAD": {"starts": 272, "forms": 248, "paths": 441}, "r²SCAN": {"forms": 69, "paths": 45, "further_tops_looked_at": 29}}, "forms": [{"form": "A", "S": {"height_A": -0.56, "neighbours_A": {"Mo": [2.37, 2.42], "Ta": [2.38, 2.44, 2.58]}, "next_atom_beyond_those_A": 3.11, "Voronoi_volume_A3": 16.5, "from_the_nearest_Si_site_A": 1.21, "Bader_charge_e": -1.11}, "emptiest_Si_site_before_it_was_emptied": {"height_A": -1.43, "neighbours_A": {"Mo": [2.44, 2.58, 2.62, 2.69], "Si": [2.45, 2.52, 2.58, 2.65, 3.02, 3.04], "Ta": [2.53]}, "next_atom_beyond_those_A": 3.84, "Voronoi_volume_A3": 13.2}, "nearest_atom_to_that_site_now_A": 1.71, "S_to_that_A": 1.71, "over_the_lowest_form_eV": {"r²SCAN": 0.0}}, {"form": "B", "S": {"height_A": -0.77, "neighbours_A": {"Mo": [2.34, 2.37, 2.7], "Ta": [2.45, 2.58, 2.75]}, "next_atom_beyond_those_A": 3.24, "Voronoi_volume_A3": 16.4, "from_the_nearest_Si_site_A": 0.89, "Bader_charge_e": -1.23}, "emptiest_Si_site_before_it_was_emptied": {"height_A": -1.43, "neighbours_A": {"Mo": [2.44, 2.54, 2.57, 2.72], "Si": [2.45, 2.57, 2.58, 2.67, 3.0, 3.06], "Ta": [2.53]}, "next_atom_beyond_those_A": 3.82, "Voronoi_volume_A3": 13.2}, "nearest_atom_to_that_site_now_A": 1.86, "S_to_that_A": 1.86, "over_the_lowest_form_eV": {"r²SCAN": 0.56}}, {"form": "C", "S": {"height_A": -0.53, "neighbours_A": {"Ta": [2.35, 2.51, 2.65], "Mo": [2.39, 2.53]}, "next_atom_beyond_those_A": 3.04, "Voronoi_volume_A3": 17.3, "from_the_nearest_Si_site_A": 1.11, "Bader_charge_e": -1.06}, "emptiest_Si_site_before_it_was_emptied": {"height_A": -1.08, "neighbours_A": {"Si": [2.5, 2.58, 2.69, 2.73], "Mo": [2.55, 2.64, 2.65, 2.72], "Ta": [2.64, 2.85]}, "next_atom_beyond_those_A": 3.28, "Voronoi_volume_A3": 14.3}, "nearest_atom_to_that_site_now_A": 1.94, "S_to_that_A": 1.94, "over_the_lowest_form_eV": {"r²SCAN": 1.02}}, {"form": "D", "S": {"height_A": -1.06, "neighbours_A": {"Mo": [2.46, 2.53, 2.59, 2.64], "Ta": [2.58, 2.7], "Si": [2.69, 2.83, 2.88, 2.92]}, "next_atom_beyond_those_A": 3.28, "Voronoi_volume_A3": 14.5, "from_the_nearest_Si_site_A": 0.08, "Bader_charge_e": -1.03}, "emptiest_Si_site_before_it_was_emptied": {"height_A": -1.43, "neighbours_A": {"Mo": [2.44, 2.54, 2.57, 2.72], "Si": [2.45, 2.57, 2.58, 2.67, 3.0, 3.06], "Ta": [2.53]}, "next_atom_beyond_those_A": 3.82, "Voronoi_volume_A3": 13.2}, "nearest_atom_to_that_site_now_A": 1.86, "S_to_that_A": 4.34, "host_atoms_well_off_their_sites": 1, "over_the_lowest_form_eV": {"r²SCAN": 1.25}}, {"form": "E", "S": {"height_A": -0.94, "neighbours_A": {"Mo": [2.4, 2.44, 2.45, 2.91], "Ta": [2.51, 2.68], "Si": [2.68, 2.88, 2.9, 2.93]}, "next_atom_beyond_those_A": 3.18, "Voronoi_volume_A3": 14.2, "from_the_nearest_Si_site_A": 0.18, "Bader_charge_e": -1.07}, "emptiest_Si_site_before_it_was_emptied": {"height_A": -1.43, "neighbours_A": {"Mo": [2.44, 2.58, 2.62, 2.69], "Si": [2.45, 2.52, 2.58, 2.65, 3.02, 3.04], "Ta": [2.53]}, "next_atom_beyond_those_A": 3.84, "Voronoi_volume_A3": 13.2}, "nearest_atom_to_that_site_now_A": 1.96, "S_to_that_A": 4.49, "over_the_lowest_form_eV": {"r²SCAN": 1.29}}], "main_hops": [{"hop": 1, "between_forms": ["D", "C"], "atoms_that_move_A": [["Si", 2.18], ["S", 2.02], ["Si", 0.97]], "S_at_the_top": {"height_A": -0.57, "neighbours_A": {"Ta": [2.36, 2.63, 2.64], "Mo": [2.46, 2.61]}, "next_atom_beyond_those_A": 2.92, "Voronoi_volume_A3": 17.0, "Bader_charge_e": -1.11}, "top_over_its_two_ends_eV": {"r²SCAN": [1.02, 1.25]}, "top_over_the_lowest_form_eV": {"r²SCAN": 2.27}}, {"hop": 2, "between_forms": ["E", "B"], "atoms_that_move_A": [["Si", 2.68], ["Si", 2.36], ["Si", 2.05], ["S", 0.87]], "S_at_the_top": {"height_A": -0.98, "neighbours_A": {"Mo": [2.41, 2.42, 2.44, 2.79], "Ta": [2.6, 2.71, 3.02], "Si": [2.64, 2.83, 2.94, 2.96]}, "next_atom_beyond_those_A": 3.33, "Voronoi_volume_A3": 14.0, "Bader_charge_e": -1.08}, "top_over_its_two_ends_eV": {"r²SCAN": [1.23, 1.96]}, "top_over_the_lowest_form_eV": {"r²SCAN": 2.52}}], "lowest_route_along_[-111]": {"hops_in_a_repeat": 15, "repeat_A": {"[-111]": 4.5, "the normal to [-111]": 7.84}, "highest_hop": 2, "migration_barrier_eV": {"r²SCAN": 2.52, "PBEsol": 2.21, "RPBE": 2.25}}, "lowest_route_along_the_normal_to_[-111]": {"hops_in_a_repeat": 15, "repeat_A": {"[-111]": 4.5, "the normal to [-111]": 7.84}, "highest_hop": 2, "migration_barrier_eV": {"r²SCAN": 2.52, "PBEsol": 2.21, "RPBE": 2.25}}}], "result": {"in the perfect crystal": {"migration_barrier_eV": {"r²SCAN": 1.15, "PBEsol": 1.12, "RPBE": 1.05}}, "along [-111]": {"migration_barrier_eV": {"r²SCAN": 2.52, "PBEsol": 2.21, "RPBE": 2.25}}, "along the normal to [-111]": {"migration_barrier_eV": {"r²SCAN": 2.52, "PBEsol": 2.21, "RPBE": 2.25}}, "segregation_energy_eV_negative_if_bound": {"r²SCAN": -2.1, "PBEsol": -1.93, "RPBE": -1.94}, "easiest_top_over_the_lowest_state_in_the_perfect_crystal_eV": {"r²SCAN": 0.42, "PBEsol": 0.28, "RPBE": 0.3}, "easiest_direction_less_the_perfect_crystal_eV": {"r²SCAN": 1.37, "PBEsol": 1.09, "RPBE": 1.2}, "agreement": "The methods agree on the sign. In r²SCAN, PBEsol and RPBE the migration barrier is higher along the interface. They span 0.28 eV, or 20% of the largest.", "with_the_segregation_energy_counted": {"about": "That difference plus the segregation energy is the change in the activation energy of the flux that this defect carries, while it's dilute and in equilibrium with the perfect crystal. A strongly bound one soon fills its sites, and then gains less. Another defect may carry more.", "easiest_direction_less_the_perfect_crystal_eV": {"r²SCAN": -0.73, "PBEsol": -0.84, "RPBE": -0.74}, "agreement": "The methods agree on the sign. In r²SCAN, PBEsol and RPBE that flux has a lower activation energy along the interface. They span 0.11 eV, or 13% of the largest."}, "log10_rates": {"about": "The common logarithm of (kT/h) exp(−E/kT), per second, with that migration barrier as E. The prefactor is assumed, and entropies and correlation are left out, so it may be off by a few powers of ten. It's for a defect that is already there.", "at_100_C": {"easiest direction": {"r²SCAN": -21.1, "PBEsol": -17.0, "RPBE": -17.5, "spread": 4.1}, "perfect crystal": {"r²SCAN": -2.6, "PBEsol": -2.2, "RPBE": -1.3, "spread": 1.3}}, "at_400_C": {"easiest direction": {"r²SCAN": -5.7, "PBEsol": -3.4, "RPBE": -3.7, "spread": 2.3}, "perfect crystal": {"r²SCAN": 4.5, "PBEsol": 4.8, "RPBE": 5.3, "spread": 0.8}}}}, "structures": {"of": "S in place of Si, with one Si vacancy, at the interface, relaxed in r²SCAN", "cell_A": [[9.0347, 0.0, 0.0], [4.4959, 7.8367, 0.0], [-0.1181, 0.2051, 24.6637]], "interface_at_z_A": 12.33, "symbols": "Mo Mo Mo Mo N N N N N N N N N Ta Ta Ta Ta Ta Ta Ta Ta Ta Si Si Si Si Si Si Si Si Mo Mo Mo Mo Mo Mo Mo Mo Mo Mo Mo Mo Mo Mo Mo Mo Mo Mo Mo Mo Ta Ta Ta Ta Ta Ta Ta Ta Ta N N N N N N N N N Ta Ta Ta Ta Ta Ta Ta Ta Ta N N N N N N N N N Ta Ta Ta Ta Ta Ta Ta Ta Ta Si Si Si Si Si Si Si Si Si Si Si Si Si Si Si Si Si Si Si Si Si Si Si Si Si Si Si Si Si Si Si Si Si Si Si Si Si Si S", "lowest_form_A": [[8.52, 0.36, 24.51], [4.01, 0.33, 24.52], [10.94, 4.19, 24.5], [6.29, 4.3, 24.5], [7.55, 7.9, 20.69], [6.04, 5.26, 20.69], [4.55, 2.67, 20.67], [4.52, 7.89, 20.7], [3.02, 5.26, 20.65], [1.53, 2.68, 20.65], [10.58, 7.89, 20.66], [9.0, 5.3, 20.58], [7.56, 2.65, 20.66], [9.07, 7.04, 22.06], [7.54, 4.37, 22.05], [6.1, 1.79, 22.21], [6.05, 6.99, 22.22], [4.49, 4.33, 22.14], [3.07, 1.87, 22.11], [12.07, 6.96, 22.11], [10.45, 4.49, 22.0], [9.12, 1.79, 22.11], [1.76, 1.58, 24.41], [8.51, 3.01, 24.38], [6.4, 1.42, 0.06], [4.11, 2.88, 24.4], [4.08, 5.66, 24.41], [10.72, 6.9, 24.38], [8.62, 5.54, 24.27], [6.46, 6.65, 0.06], [5.26, 6.01, 2.1], [9.8, 6.0, 2.05], [3.03, 2.08, 2.08], [7.56, 2.11, 2.09], [6.4, 4.05, 4.34], [10.92, 4.05, 4.34], [4.16, 0.12, 4.36], [8.67, 0.14, 4.35], [7.52, 2.09, 6.62], [3.01, 2.1, 6.61], [9.79, 6.01, 6.61], [5.26, 6.0, 6.62], [8.69, 0.14, 8.86], [4.1, 0.12, 8.85], [10.9, 4.06, 8.9], [6.37, 4.02, 8.85], [5.36, 5.92, 11.16], [9.67, 5.95, 11.11], [2.9, 2.29, 11.17], [7.52, 2.06, 11.13], [9.09, 7.04, 13.55], [7.57, 4.44, 13.39], [6.02, 1.84, 13.5], [6.06, 7.04, 13.54], [4.49, 4.4, 13.47], [3.06, 1.68, 13.63], [12.16, 7.01, 13.4], [10.66, 4.39, 13.5], [9.13, 1.86, 13.48], [7.56, 7.84, 15.04], [6.05, 5.29, 14.92], [4.56, 2.68, 14.98], [4.54, 7.91, 14.94], [3.05, 5.29, 14.95], [1.55, 2.68, 14.98], [10.58, 7.91, 14.97], [9.08, 5.3, 14.92], [7.57, 2.67, 14.9], [9.07, 7.02, 16.39], [7.56, 4.41, 16.34], [6.07, 1.8, 16.37], [6.05, 7.02, 16.39], [4.55, 4.42, 16.36], [3.05, 1.79, 16.41], [12.08, 7.03, 16.34], [10.57, 4.41, 16.36], [9.07, 1.8, 16.36], [7.54, 7.89, 17.83], [6.05, 5.28, 17.81], [4.56, 2.67, 17.82], [4.53, 7.89, 17.81], [3.04, 5.29, 17.8], [1.54, 2.67, 17.81], [10.57, 7.9, 17.81], [9.06, 5.28, 17.79], [7.56, 2.67, 17.8], [9.05, 7.03, 19.23], [7.54, 4.41, 19.21], [6.06, 1.79, 19.26], [6.04, 7.02, 19.27], [4.54, 4.41, 19.25], [3.04, 1.8, 19.26], [12.07, 7.02, 19.24], [10.56, 4.41, 19.21], [9.07, 1.8, 19.24], [7.55, 7.32, 2.15], [0.76, 0.79, 2.09], [12.05, 7.32, 2.09], [5.26, 0.77, 2.15], [5.28, 3.41, 2.08], [3.02, 4.7, 2.06], [9.82, 3.4, 2.04], [7.54, 4.7, 2.08], [8.68, 5.36, 4.36], [6.38, 6.66, 4.38], [4.14, 5.36, 4.38], [10.9, 6.65, 4.35], [6.43, 1.45, 4.38], [4.13, 2.74, 4.36], [1.9, 1.45, 4.37], [8.66, 2.74, 4.37], [9.81, 3.4, 6.64], [7.51, 4.69, 6.61], [5.26, 3.4, 6.63], [3.0, 4.69, 6.66], [12.04, 7.32, 6.64], [5.26, 0.78, 6.65], [7.52, 7.33, 6.67], [0.75, 0.78, 6.67], [1.88, 1.44, 8.96], [8.64, 2.73, 8.9], [6.4, 1.39, 8.9], [4.14, 2.71, 8.96], [4.12, 5.4, 8.94], [10.9, 6.68, 8.95], [8.67, 5.37, 8.82], [6.38, 6.66, 8.92], [7.59, 7.49, 11.3], [0.68, 0.61, 11.19], [5.32, 3.32, 11.18], [3.0, 4.9, 11.21], [9.7, 3.4, 11.2], [7.51, 4.72, 10.88], [6.21, 0.14, 11.77]], "top_of_the_easiest_route_A": [[8.52, 0.36, 24.51], [4.01, 0.33, 24.52], [10.94, 4.19, 24.5], [6.29, 4.3, 24.5], [7.55, 7.9, 20.69], [6.04, 5.26, 20.69], [4.55, 2.67, 20.67], [4.52, 7.89, 20.7], [3.02, 5.26, 20.65], [1.53, 2.68, 20.65], [10.58, 7.89, 20.66], [9.0, 5.3, 20.58], [7.56, 2.65, 20.66], [9.07, 7.04, 22.06], [7.54, 4.37, 22.05], [6.1, 1.79, 22.21], [6.05, 6.99, 22.22], [4.49, 4.33, 22.14], [3.07, 1.87, 22.11], [12.07, 6.96, 22.11], [10.45, 4.49, 22.0], [9.12, 1.79, 22.11], [1.76, 1.58, 24.41], [8.51, 3.01, 24.38], [6.4, 1.42, 0.06], [4.11, 2.88, 24.4], [4.08, 5.66, 24.41], [10.72, 6.9, 24.38], [8.62, 5.54, 24.27], [6.46, 6.65, 0.06], [5.3, 6.01, 2.1], [9.85, 6.0, 2.05], [3.08, 2.08, 2.08], [7.6, 2.11, 2.08], [6.49, 4.05, 4.34], [11.0, 4.05, 4.34], [4.24, 0.12, 4.36], [8.75, 0.13, 4.34], [7.66, 2.08, 6.61], [3.13, 2.08, 6.59], [9.89, 6.01, 6.6], [5.38, 6.01, 6.61], [8.82, 0.12, 8.86], [4.27, 0.14, 8.9], [11.08, 4.04, 8.84], [6.56, 4.04, 8.83], [5.43, 5.81, 11.16], [9.88, 6.04, 11.11], [3.47, 2.22, 11.12], [7.6, 2.08, 11.14], [9.01, 7.08, 13.53], [7.5, 4.44, 13.43], [5.89, 1.8, 13.51], [5.93, 7.0, 13.55], [4.39, 4.36, 13.48], [2.82, 1.7, 13.57], [12.03, 7.02, 13.45], [10.54, 4.37, 13.47], [8.89, 1.78, 13.6], [7.47, 7.86, 15.02], [5.97, 5.28, 14.94], [4.44, 2.65, 14.97], [4.45, 7.88, 15.0], [2.96, 5.25, 14.93], [1.44, 2.65, 15.0], [10.48, 7.91, 14.96], [9.0, 5.28, 14.92], [7.47, 2.67, 14.96], [8.99, 7.01, 16.38], [7.49, 4.41, 16.35], [5.99, 1.8, 16.38], [5.98, 7.01, 16.4], [4.48, 4.4, 16.36], [2.98, 1.78, 16.4], [12.0, 7.02, 16.37], [10.5, 4.4, 16.35], [9.0, 1.79, 16.4], [7.49, 7.88, 17.83], [6.0, 5.28, 17.81], [4.51, 2.66, 17.82], [4.49, 7.88, 17.83], [2.99, 5.28, 17.8], [1.49, 2.66, 17.82], [10.52, 7.89, 17.81], [9.01, 5.27, 17.79], [7.5, 2.66, 17.81], [9.02, 7.02, 19.23], [7.52, 4.41, 19.22], [6.04, 1.79, 19.26], [6.01, 7.02, 19.28], [4.51, 4.4, 19.25], [3.02, 1.79, 19.26], [12.04, 7.01, 19.24], [10.53, 4.41, 19.21], [9.04, 1.79, 19.25], [7.6, 7.32, 2.15], [0.8, 0.79, 2.08], [12.09, 7.32, 2.09], [5.3, 0.77, 2.15], [5.33, 3.41, 2.08], [3.07, 4.7, 2.05], [9.86, 3.4, 2.04], [7.59, 4.71, 2.06], [8.76, 5.36, 4.35], [6.46, 6.65, 4.37], [4.23, 5.36, 4.38], [10.98, 6.65, 4.34], [6.51, 1.45, 4.37], [4.21, 2.74, 4.34], [1.98, 1.45, 4.34], [8.74, 2.74, 4.36], [9.92, 3.39, 6.63], [7.63, 4.69, 6.63], [5.4, 3.4, 6.58], [3.1, 4.69, 6.64], [12.17, 7.32, 6.64], [5.38, 0.77, 6.63], [7.64, 7.32, 6.65], [0.88, 0.78, 6.61], [2.06, 1.45, 8.98], [8.82, 2.73, 8.96], [6.56, 1.42, 8.88], [4.28, 2.74, 8.77], [4.28, 5.34, 8.88], [11.04, 6.64, 8.88], [8.84, 5.36, 8.83], [6.51, 6.66, 8.96], [7.52, 7.4, 11.34], [12.3, 7.32, 10.96], [5.49, 0.59, 11.21], [2.97, 4.79, 11.22], [10.11, 1.76, 11.33], [7.85, 4.67, 10.9], [5.56, 3.41, 11.36]]}, "notes_on_the_results": {"doubts": ["For S in place of Si, with one Si vacancy, at the interface: its highest hop along [-111] moves 4 atoms at once, by 8.0 Å in all, in a cell only 9.0 Å wide, so its barrier may depend on that width.", "For S in place of Si, with one Si vacancy, at the interface: its highest hop along the normal to [-111] moves 4 atoms at once, by 8.0 Å in all, in a cell only 9.0 Å wide, so its barrier may depend on that width."]}, "run_times": ["search for forms and paths on the learned potential PET-MAD, 4 runs (134 atoms): 30 to 2,278 s each on 16 vCPUs (AMD EPYC, AMD EPYC 9755).", "force constants on the learned potential PET-MAD, from which DFT's optimiser starts, 21 runs (134 atoms): 35 to 546 s each on 8 vCPUs (AMD EPYC, AMD EPYC 9755, Intel Xeon).", "r²SCAN relaxations of forms, paths and saddles in the DFT code, 27 runs (134 atoms): 13 to 308 s each on one H100.", "search for forms and paths on the learned potential PET-MAD, 21 runs (80 to 134 atoms): 3 to 1,201 s each on 8 vCPUs (AMD EPYC, AMD EPYC 9755, Intel Xeon).", "r²SCAN single point, with a search for lower electronic states, in the DFT code, 9 runs (134 to 432 atoms): 43 to 69 s each on one H100.", "PBEsol stresses of the perfect crystal, for its lattice, in the DFT code (3 atoms): 20 s on 16 vCPUs (AMD EPYC).", "PBEsol single point, with a search for lower electronic states, in the DFT code, 4 runs (134 to 432 atoms): 21 to 35 s each on one H100.", "RPBE stresses of the perfect crystal, for its lattice, in the DFT code (3 atoms): 19 s on 16 vCPUs (AMD EPYC).", "RPBE single point, with a search for lower electronic states, in the DFT code, 4 runs (134 to 432 atoms): 21 to 41 s each on one H100.", "r²SCAN single point, with a search for lower electronic states, in the DFT code (135 atoms): 53 s on one H200.", "PBEsol single point, with a search for lower electronic states, in the DFT code (135 atoms): 27 s on one H200.", "RPBE single point, with a search for lower electronic states, in the DFT code (135 atoms): 31 s on one H200.", "r²SCAN relaxations of forms, paths and saddles in the DFT code, 6 runs (80 atoms): 64 to 1,929 s each on 8 vCPUs (AMD EPYC, Intel Xeon).", "r²SCAN single point, with a search for lower electronic states, in the DFT code, 8 runs (80 to 81 atoms): 231 to 1,384 s each on 8 vCPUs (AMD EPYC, Intel Xeon).", "PBEsol single point, with a search for lower electronic states, in the DFT code, 6 runs (80 to 81 atoms): 78 to 331 s each on 8 vCPUs (AMD EPYC, Intel Xeon).", "RPBE single point, with a search for lower electronic states, in the DFT code, 6 runs (80 to 81 atoms): 89 to 334 s each on 8 vCPUs (AMD EPYC, Intel Xeon).", "r²SCAN relaxation (80 atoms): 58 s on 8 vCPUs (AMD EPYC).", "rev-vdW-DF2 stresses of the perfect crystal, for its lattice, in the DFT code (3 atoms): 36 s on 16 vCPUs (Intel Xeon).", "rev-vdW-DF2 single point, with a search for lower electronic states, in the DFT code, 2 runs (80 to 81 atoms): 112 to 144 s each on 8 vCPUs (AMD EPYC, Intel Xeon).", "r²SCAN relaxation (431 atoms): 15 s on one H100.", "rev-vdW-DF2 single point, with a search for lower electronic states, in the DFT code, 2 runs (431 to 432 atoms): 26 to 34 s each on one H100."]}